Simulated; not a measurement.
{"formula": "Nb3V2Si3", "space_group": "P6_3/mcm", "property": "plasma frequency and Fermi velocity", "method": {"name": "r²SCAN", "program": "The DFT code and BoltzTraP2 26.3.1", "known_error": "In our tests on 28 metals, its plasma frequencies missed the measured ones by 13% in the median and were mostly too high, most of all in the magnets Fe and FeSn, at 1.7 and 2.6 times the measured."}, "notes": ["BoltzTraP2 interpolated the bands from 3429 irreducible k-points. The sums over the Fermi surface are at 300 K, without spin–orbit coupling. The plasma frequency is Drude's, unscreened. All electrons are taken to have one mean free path λ, which isn't calculated. Correlations that make electrons heavier are left out."], "structure": {"cell": {"a": 7.385, "c": 4.983}, "sites": [["Nb", "6g", 0.2462, 0, 0.25], ["V", "4d", "1/3", "2/3", 0], ["Si", "6g", 0.5973, 0, 0.25]], "relaxed_in": "r²SCAN", "starting_structure": "a guess, made by putting other elements into another crystal's structure, and relaxing or resizing it with learned potentials"}, "values": {"plasma_frequency_eV": 2.15, "rms_fermi_velocity_1e5_m_per_s": 1.94, "resistivity_times_mean_free_path_1e-16_ohm_m2": 24.4, "lowest_plasma_frequency_eV": 1.84, "highest_plasma_frequency_eV": 2.66, "resistivity_times_mean_free_path_along_best_axis_1e-16_ohm_m2": 18.0, "resistivity_times_mean_free_path_along_worst_axis_1e-16_ohm_m2": 29.7}, "ground_state": {"method": "r²SCAN", "program": "dft", "energy_above_hull_meV_per_atom": 20, "magnetic_order": "none"}, "notes_on_the_results": {"notes": ["The plasma frequency is 1.84 eV in the ab plane and 2.66 along c, with a root mean square of 2.15. On their own k-mesh, these sums have 0.69 states per eV and atom at the Fermi level.", "The resistivity times λ is 29.7 × 10⁻¹⁶ Ω m² in the ab plane and 18.0 along c, with a harmonic mean of 24.4."]}, "run_times": {"this_property": ["r²SCAN single point with band energies, 14 runs (16 atoms, 216 k-points): from 10 s (bands at 48 k-points) to 51 s (bands at 1,143 k-points) on 16 vCPUs (AMD EPYC), summing to 5.8 min.", "BoltzTraP2, band interpolation and Boltzmann transport, 5 runs (16 atoms, 10 bands): from 3 s (48 irreducible k-points) to 21 s (1,235 irreducible k-points) on 4 vCPUs (AMD EPYC), summing to 36 s.", "BoltzTraP2, band interpolation and Boltzmann transport (16 atoms, 10 bands, 3,429 irreducible k-points): 67 s on 32 vCPUs (AMD EPYC).", "Together these used 2.2 vCPU-hours."]}}